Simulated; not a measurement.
{"material": "amorphous Ge₁₃Ga₈Te₄₁.₁Se₃₇.₉", "family": "chalcogenide glasses", "design": {"Ge": 13, "As": 0, "Sb": 0, "Si": 0, "Ga": 8, "chalcogens": {"Te": 52, "Se": 48}}, "nominal_atomic_percent": {"Ge": 13, "Ga": 8, "Te": 41.08, "Se": 37.92}, "method": "One small cell of this glass, which a learned potential quenched from the melt. r²SCAN-D3 in the DFT code relaxed the atoms without spin, in a cell whose volume the potential had set, and HSE06 was run on the result. A gap lies between a cell's highest filled and lowest empty levels at Γ. The gap without tail states leaves about four orbitals per hundred atoms out of each band. The formation energy is from the elements' crystals, with no correction. The quench is many orders of magnitude faster than any real melt's, and the glass has no hydrogen or pores, so a deposited film may be denser or lighter. This composition may crystallise or unmix when it is really melted. In tests r²SCAN-D3 lowered the potential's resting cells by 20 to 75 meV/atom, so the potential's structures are approximate.", "check_against_measurements": "None of these values has been checked against measurements.", "atoms_in_the_cell": {"Ga": 8, "Ge": 10, "Se": 30, "Te": 33}, "shows_crystalline_order": false, "formation_energy_ev_per_atom": -0.143, "r2scan_gap_ev": 0.236, "r2scan_gap_without_tail_states_ev": 1.192, "hse06_gap_ev": 0.375, "hse06_gap_without_tail_states_ev": 1.625, "relaxation": {"converged": true, "steps": 18, "energy_change_ev": -2.477, "largest_force_left_ev_per_angstrom": 0.052}, "structure_from_the_learned_potential": {"cubic_cell_side_angstrom": 13.879, "positions_angstrom": {"Ga": [[9.702, 6.953, 1.947], [8.415, 5.123, 5.112], [0.236, 1.612, 9.104], [10.691, 11.453, 11.612], [5.195, 3.508, 5.193], [1.556, 9.563, 10.882], [11.699, 7.083, 4.406], [4.697, 11.69, 8.472]], "Ge": [[11.99, 4.835, 13.359], [3.912, 8.399, 9.148], [4.153, 13.849, 5.607], [11.44, 1.437, 12.051], [12.193, 8.672, 13.092], [0.384, 12.929, 11.458], [5.801, 6.391, 7.312], [4.746, 11.014, 4.964], [7.964, 3.04, 7.733], [0.821, 6.312, 0.09]], "Se": [[3.477, 6.96, 7.269], [3.378, 1.959, 4.72], [11.329, 7.567, 6.718], [10.854, 8.918, 2.935], [2.626, 12.012, 5.339], [5.847, 10.258, 6.89], [1.609, 11.244, 12.567], [9.462, 4.767, 7.246], [9.227, 9.765, 10.68], [4.557, 0.171, 7.905], [4.86, 9.245, 3.415], [8.064, 2.51, 10.051], [3.109, 7.811, 11.286], [10.531, 6.837, 13.46], [10.391, 3.106, 13.406], [2.545, 10.418, 8.705], [1.701, 3.447, 8.445], [0.154, 8.499, 0.671], [7.02, 1.656, 1.239], [7.325, 7.057, 2.015], [12.076, 2.5, 10.052], [5.613, 3.896, 7.616], [0.171, 6.793, 3.954], [13.428, 4.738, 1.369], [7.001, 7.049, 5.372], [1.886, 0.22, 10.105], [11.365, 10.744, 13.77], [5.906, 12.949, 4.24], [7.288, 3.275, 4.102], [10.39, 5.197, 3.523]], "Te": [[7.004, 7.998, 13.564], [10.933, 11.825, 5.442], [8.556, 0.883, 6.432], [8.018, 4.994, 10.727], [3.992, 3.89, 10.837], [12.521, 11.943, 9.811], [2.06, 3.013, 12.578], [13.306, 9.159, 7.066], [3.346, 0.78, 13.739], [9.051, 10.171, 4.319], [10.585, 1.281, 3.164], [9.359, 10.698, 8.305], [3.383, 6.506, 0.49], [3.579, 4.187, 1.927], [0.857, 9.137, 4.668], [5.982, 4.829, 12.577], [13.226, 0.503, 6.871], [3.176, 10.309, 1.845], [3.721, 5.507, 4.341], [12.683, 2.819, 5.53], [6.501, 7.795, 9.379], [8.14, 13.172, 8.75], [6.055, 11.88, 10.705], [13.022, 8.396, 10.582], [13.84, 4.752, 7.195], [13.337, 0.408, 13.476], [5.949, 0.957, 12.889], [7.344, 10.693, 0.43], [8.648, 13.67, 1.785], [4.752, 11.086, 13.461], [13.852, 5.544, 11.536], [9.383, 13.688, 11.931], [12.195, 12.948, 3.224]]}}, "structure_relaxed_by_dft": {"cubic_cell_side_angstrom": 13.879, "positions_angstrom": {"Ga": [[9.843, 6.973, 1.994], [8.542, 5.244, 5.282], [0.363, 1.421, 9.194], [10.539, 11.473, 11.538], [5.186, 3.801, 5.172], [1.334, 9.436, 10.866], [11.953, 7.039, 4.564], [4.583, 11.972, 8.157]], "Ge": [[12.036, 4.716, 13.398], [3.686, 8.259, 9.022], [3.761, 0.262, 5.273], [11.508, 1.291, 12.265], [12.116, 8.639, 13.1], [0.354, 12.86, 11.599], [5.854, 6.604, 7.342], [4.53, 11.317, 4.566], [7.911, 3.116, 7.888], [0.79, 6.138, 0.037]], "Se": [[3.525, 7.008, 6.992], [3.213, 2.468, 4.742], [11.423, 7.81, 6.757], [11.28, 8.789, 2.889], [2.327, 12.256, 4.804], [5.505, 10.47, 6.546], [1.28, 10.974, 12.684], [9.508, 4.795, 7.444], [9.082, 9.937, 10.398], [4.06, 0.334, 7.592], [4.753, 9.594, 2.97], [8.246, 2.501, 10.135], [2.608, 7.428, 10.943], [10.553, 6.716, 13.472], [10.367, 3.101, 13.359], [2.555, 10.392, 8.837], [1.518, 3.445, 8.45], [0.047, 8.312, 0.67], [7.249, 1.807, 1.393], [7.49, 7.06, 2.009], [12.114, 2.194, 10.156], [5.657, 4.169, 7.659], [0.368, 6.479, 4.249], [13.487, 4.507, 1.371], [7.269, 7.26, 5.553], [1.965, 0.047, 10.285], [11.079, 10.616, 13.721], [5.555, 13.349, 3.909], [7.422, 3.26, 4.42], [10.455, 5.279, 3.698]], "Te": [[6.963, 7.86, 13.519], [11.375, 11.852, 5.312], [7.866, 1.09, 6.28], [7.962, 4.956, 10.907], [4.293, 3.57, 11.22], [12.468, 12.082, 9.868], [2.439, 2.763, 12.989], [13.692, 8.958, 7.251], [3.471, 0.359, 0.269], [9.502, 10.237, 4.104], [11.13, 1.34, 2.76], [9.378, 10.754, 8.037], [3.303, 6.459, 0.388], [3.509, 4.145, 1.869], [0.927, 8.894, 4.733], [6.261, 4.507, 12.975], [13.715, 0.48, 6.757], [3.182, 10.587, 1.232], [4.362, 5.889, 3.924], [11.919, 2.475, 6.48], [6.236, 8.026, 9.485], [8.286, 13.293, 8.711], [6.073, 12.448, 10.258], [12.736, 8.479, 10.572], [13.313, 4.616, 7.734], [13.513, 0.401, 13.693], [6.103, 0.498, 13.376], [7.222, 10.672, 13.811], [8.68, 0.068, 2.6], [4.733, 10.718, 12.72], [13.788, 5.186, 11.534], [9.412, 13.645, 12.467], [12.481, 12.868, 2.983]]}}, "run_times": ["a learned potential's quench at 0.5 K/ps in LAMMPS, 4 melts to a run, 4 runs (399 to 401 atoms): 4,072 to 4,261 s each on 4 vCPUs (Intel Xeon).", "a learned potential's quench of 6 small cells in LAMMPS (78 atoms): 204 s on 4 vCPUs (AMD EPYC).", "r²SCAN-D3 relaxation, 6 runs (77 to 81 atoms): 191 to 963 s each on 16 vCPUs (AMD EPYC, Intel Xeon).", "r²SCAN-D3 single point, 6 runs (77 to 81 atoms): 12 to 38 s each on 16 vCPUs (AMD EPYC, Intel Xeon).", "HSE06 single point, 6 runs (77 to 81 atoms): 38 to 59 s each on 16 vCPUs (AMD EPYC, Intel Xeon)."]}